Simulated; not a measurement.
{"formula": "LiRh3Si2", "space_group": "P-3m1", "property": "Bader charges", "method": {"name": "r²SCAN, with Bader's analysis of the density", "program": "our DFT code", "known_error": "In our tests on over 100 crystals, our DFT code's and VASP's mean charges of an element differed by 0.01 e in the median, and by about 0.3 e at most, in perchlorates, where our DFT code's match a calculation with all the electrons."}, "notes": ["Sites are numbered by element in the order of the structure's list, and are given only where an element's atoms differ by 0.05 e or more.", "A Bader charge is not an oxidation state: in a salt it's usually smaller, and in an alloy it also counts how the atoms share the space.", "Our own script averages the atoms' charges, and gives any maximum of the density on a bond between two like atoms of a non-metal or metalloid to those atoms.", "Electrons between the atoms, as in an electride, count as an atom's unless the density has a maximum there."], "values": {"mean_charges_e": {"Li": 0.84, "Rh": -0.82, "Si": 0.81}, "charges_of_unlike_sites_e": {"Rh1": -0.7, "Rh2": -0.88}, "mean_basin_volumes_Å3": {"Li": 2.7, "Rh": 16.6, "Si": 10.3}}, "structure": {"cell": {"a": 4.08, "c": 5.065}, "sites": [["Li", "1a", 0, 0, 0], ["Rh", "1b", 0, 0, 0.5], ["Rh", "2d", "1/3", "2/3", 0.1831], ["Si", "2d", "1/3", "2/3", 0.6933]], "relaxed_in": "r²SCAN", "starting_structure": "a guess, made by putting other elements into another crystal's structure, and relaxing or resizing it with learned potentials"}, "ground_state": {"method": "r²SCAN", "program": "our DFT code", "energy_above_hull_meV_per_atom": 0, "magnetic_order": "none"}, "run_times": {"this_property": ["Our DFT code, r²SCAN single point with Bader charges (6 atoms, 1,152 k-points): 9 s on 4 vCPUs (AMD EPYC)."]}}